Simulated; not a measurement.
{"series": "Local modes of C_Si–O_C(+1) across hosts", "what_changes": "the host", "about": "These values are gathered from the members' own records, and the series may have further members that aren't given here. A pair of members is compared in the methods that have both. The methods disagree on it if two put it in opposite orders, each by more than any stated margin, and it's otherwise too close to tell if one is within that margin. Signs are counted likewise. A percentage is null where the mean size is within the margin. Agreement between methods doesn't show that they're right.", "quantities": [{"quantity": "the harmonic wavenumber of the highest local vibrational mode of the defect's light atoms and their neighbours, in cm⁻¹", "methods_and_checks": ["Plane-wave PAW DFT in VASP, by finite displacements, in cells of 64 to 224 sites. Each method relaxes the defect itself, on one fixed lattice. A mode counts as local only outside the host's phonon bands, so a defect with none may still vibrate faster than one whose mode lies in a gap between them. Another method's value is for the mode that is highest in r²SCAN, though it may not be that method's own highest. It's r²SCAN's value times their ratio, which may be from a smaller cell or fewer k-points. A small v is a vacancy. For modes of heavier atoms, r²SCAN passed a check against 45 measured lines in semiconductors, with none in an oxide. It found no mode for one. Its harmonic values of the rest were 2.0% off on average and 9% at worst, and its changes between defects in one host were 8% off, with the right sign in 269 of the 270 that were over 3%. HSE06 was about 2% off, and PBEsol and RPBE 3 to 4% too low."], "members": [{"member": "3C-SiC", "note": "In r²SCAN it lies in the gap between the host's phonon bands, from 644 to 743 cm⁻¹. It's mostly a motion of the atoms about the light ones.", "r²SCAN": 717.0, "HSE06": 727.0, "PBEsol": 713.0, "RPBE": 715.0}, {"member": "4H-SiC", "note": "In r²SCAN it lies in the gap between the host's phonon bands, from 627 to 740 cm⁻¹. It's mostly a motion of the atoms about the light ones.", "r²SCAN": 716.0, "HSE06": 722.0, "PBEsol": 707.0, "RPBE": 711.0}], "agreement": {"margin": 10.0, "all methods": {"on_each_member's_sign": {"agree": 2, "disagree": 0}, "on_each_pair's_order": {"agree": 0, "disagree": 0, "too_close_to_tell": 1}}, "HSE06 against r²SCAN": {"on_each_member's_sign": {"agree": 2, "disagree": 0}, "on_each_pair's_order": {"agree": 0, "disagree": 0, "too_close_to_tell": 1}, "mean_difference": 8.0, "mean_absolute_difference_as_percent_of_the_mean_size": 1.1, "mean_absolute_difference_in_changes_between_members_as_percent_of_their_mean_size": null}, "PBEsol against r²SCAN": {"on_each_member's_sign": {"agree": 2, "disagree": 0}, "on_each_pair's_order": {"agree": 0, "disagree": 0, "too_close_to_tell": 1}, "mean_difference": -6.5, "mean_absolute_difference_as_percent_of_the_mean_size": 0.9, "mean_absolute_difference_in_changes_between_members_as_percent_of_their_mean_size": null}, "RPBE against r²SCAN": {"on_each_member's_sign": {"agree": 2, "disagree": 0}, "on_each_pair's_order": {"agree": 0, "disagree": 0, "too_close_to_tell": 1}, "mean_difference": -3.5, "mean_absolute_difference_as_percent_of_the_mean_size": 0.5, "mean_absolute_difference_in_changes_between_members_as_percent_of_their_mean_size": null}}}]}